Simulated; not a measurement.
{"reaction": "Zn(CH3)2 + SiF2 → Zn(SiF2CH3)(CH3)", "what": "Insertion in the gas: SiF2 inserts into the Zn–CH3 bond.", "about": "One reaction of two uncharged molecules in the gas. The first is a precursor for atomic layer or chemical vapour deposition, a fragment of one or the product of its earlier exchanges, and the other a co-reactant, etchant, by-product or radical that it may meet. Such reactions run where doses overlap, and are only analogues of those on a surface. The reaction was listed by rule, so the same pair may react faster in another way, and its molecules may never have been made. Each is taken as a monomer, though some, such as BH3 and many of Al's, dimerise. Formulas show which atoms are joined, and no multiple bonds.", "method": {"program": "PySCF 2.15.1, in Gaussian basis sets with density fitting. Elements beyond Kr have scalar-relativistic core potentials, and lighter ones no relativity.", "search": "The learned potential OrbMol-v2 searched each molecule's shapes, conformers and spins. It sought the path from random guesses with the bonds half made, and by drawing the free molecules together, and followed each saddle down on both sides. Isomers of one complex are taken to interconvert freely.", "structures": "The lowest few forms of each molecule and the lowest path's saddles were relaxed in ωB97X-D3(BJ), in def2-TZVP with def2-SVP on C and H. So were that path's intermediates, and the reactants' complex and the deepest one where the potential binds them by over 34 kJ/mol, in one whole spin. That functional also gave the harmonic vibrations (by finite differences), the dipoles, the Mayer bond orders and the Hirshfeld charges, whose free atoms are spherical, spin-restricted Hartree–Fock ones.", "energies": "Single points on those structures in def2-TZVPD, with no counterpoise correction. ωB97M-V is the main method, and each molecule has the spin that is lowest in it. Open shells are unrestricted, and so is a singlet saddle, pair's complex or molecule with a partly filled d shell, where ωB97X-D3(BJ) finds that lower. Those states were tested for stability only in that functional, from which the others start. The d⁰ molecules of Cr, Ru and Os were tested too, unless a doubt says otherwise, but are taken as open shells only where all four functionals prefer that by 8 kJ/mol or more, since exact exchange favours it. Other singlet molecules are restricted and untested. r²SCAN has no exact exchange, and usually puts barriers too low. Spin–orbit coupling is left out, but for the levels of free O, OH and halogen atoms, which are from separate first-order PBE0 runs in our DFT code.", "CCSD(T)": "On restricted Hartree–Fock orbitals with a frozen core, in def2-TZVPP, plus MP2's change on going to def2-QZVPP. It isn't extrapolated to a complete basis. Transition metals' outer s and p shells, and the d shells of Ga to Br and In to I, are correlated in these valence bases with no counterpoise correction, which overbinds their saddles and complexes (by up to 26 kJ/mol, or 39%, in a few tests in MP2).", "thermal_terms": "Ideal gases at 1 bar, of rigid rotors with unscaled harmonic vibrations, each in one conformer. The entropy of modes under about 100 cm⁻¹ is damped by Grimme's formula. All the methods share these terms.", "rates": "Transition-state theory from the free reactants over each saddle, with Eckart's tunnelling. That is in series with their meeting, as hard spheres 5 Å across, and with the products' parting, by detailed balance with such a meeting (or for a single product, with its falling apart at kT/h). They're forward rates, in the limit of high pressure, with any complex in a steady state. An error of 10 kJ/mol changes one eightfold at 300 °C. The shared entropies' error can be tenfold too, and isn't in the spread."}, "known_errors": ["Against measurements on small molecules, ωB97M-V missed three of our five marks. Its reaction enthalpies are off by 7 kJ/mol on average (8%) in 27 cases with no transition metal, which passed, and by 20 (24%) in 14 with one, which missed. Its 16 rates of abstraction are off threefold on average, which passed. Its 12 other rates are off twentyfold, and their changes between like cases by 106%, which missed. The worst are its only two of transition metals: Ti(NMe2)4 with NH3 is ten million times too slow, for no known reason, and Fe(CO)4 with H2, which changes spin, 20,000 times too fast. Its 20 activation energies are off by 7 kJ/mol (42%), which missed. In that order CCSD(T), which lacks that Ti case, is off by 6%, 16%, elevenfold, eightfold and 21%. Four more cases have no calculated rate. Nearly all the rates are of silanes and germanes, and none is of Mo, W, Ru, Rh or Ir, nor of an exchange between centres, a silylation, an addition to an oxo or a transfer of O.", "In 47 random cases with a rate, most of them small, a separate search from other random starts gave one over ten times higher in 1 (2%), by 300,000 times, and over ten times lower in 2.", "DFT refines only the potential's lowest saddle for a stage, unless that fails. "], "molecules": {"Zn(CH3)2": {"spin": "singlet", "reacting_bonds": ["Zn–C 1.94 Å, order 1.01"], "charges_e": ["Zn +0.48"], "dipole_D": 0.0, "symmetry_number": 6}, "SiF2": {"spin": "singlet", "dipole_D": 1.09, "symmetry_number": 2}, "Zn(SiF2CH3)(CH3)": {"spin": "singlet", "reacting_bonds": ["Zn–Si 2.37 Å, order 0.89", "Si–C 1.86 Å, order 1.12"], "charges_e": ["Zn +0.42", "Si +0.32"], "dipole_D": 2.41, "symmetry_number": 1}}, "the_parted_bond_in_the_product": "Zn–C 3.66 Å, order 0.00", "reaction_enthalpy_at_298_K_kJ_mol": {"ωB97M-V": -155.8, "PW6B95-D3(BJ)": -166.1, "PBE0-D3(BJ)": -180.4, "r²SCAN-D4": -183.5, "CCSD(T)": -159.1, "range": "27.7 kJ/mol, 16% of their mean size", "signs": "agree"}, "of_which_zero_point_kJ_mol": 9.7, "reaction_entropy_at_298_K_J_mol_K": -146.9, "ωB97M-V_reaction_free_energy_at_1_bar_kJ_mol": {"100 °C": -100.5, "200 °C": -85.3, "300 °C": -70.3, "400 °C": -55.4}, "paths": [{"whole_spin": "singlet", "tries": 192, "path": "The lowest found. A lower one may exist.", "stages": [{"saddle_between": "the reactants' complex and the product, by descents in DFT", "imaginary_mode_cm-1": "174i", "enthalpy_over_the_free_reactants_at_298_K_kJ_mol": {"ωB97M-V": 7.4, "PW6B95-D3(BJ)": -5.2, "PBE0-D3(BJ)": -14.6, "r²SCAN-D4": -24.3, "CCSD(T)": -0.9, "range": "31.7 kJ/mol, 302% of their mean size", "signs": "differ"}, "of_which_zero_point_kJ_mol": 4.6, "entropy_at_298_K_J_mol_K": -156.8, "parting": ["Zn–C 2.10 Å, order 0.61"], "forming": ["Zn–Si 2.37 Å, order 0.71", "Si–C 2.38 Å, order 0.49"], "charge_on_the_first_reactants_atoms_e": 0.13, "structure_Å": "Zn 0.00 0.00 0.00; C 1.78 -0.04 1.13; H 2.22 -0.65 1.93; H 2.50 -0.08 0.29; H 1.74 0.99 1.52; C -0.94 0.94 -1.41; H -1.12 0.27 -2.27; H -0.38 1.82 -1.77; H -1.93 1.29 -1.06; F 1.25 -2.90 1.49; Si 0.17 -1.72 1.63; F 0.19 -1.38 3.20"}]}], "rates": {"°C": [100, 200, 300, 400], "log10_rate_constant_cm3_per_molecule_and_s": {"ωB97M-V": [-15.7, -15.3, -15.1, -14.8], "PW6B95-D3(BJ)": [-13.9, -13.9, -13.9, -13.9], "PBE0-D3(BJ)": [-12.6, -12.9, -13.1, -13.1], "r²SCAN-D4": [-11.3, -11.8, -12.2, -12.4], "CCSD(T)": [-14.5, -14.4, -14.3, -14.2], "range": [4.4, 3.5, 2.9, 2.4]}, "ωB97M-V_log10_chance_per_collision": [-6.2, -5.9, -5.7, -5.5], "ωB97M-V_limited_at_300_°C_by": "a saddle", "ωB97M-V_tunnelling_factor_at_the_highest_saddle": [1.0, 1.0, 1.0, 1.0]}, "doubts": ["A single product has to lose its energy in collisions, so at a reactor's low pressure the rate can be far lower, or the product may fall apart in another way."], "run_times": ["search over shapes, conformers and spins, with the learned potential OrbMol-v2, 3 runs (3 to 12 atoms): 10 to 30 s each on 4 vCPUs (AMD EPYC).", "ωB97X-D3(BJ) relaxations and vibrations, and single points in four functionals, in PySCF, 2 runs (3 to 9 atoms): 40 to 146 s each on 4 vCPUs (AMD EPYC).", "ωB97X-D3(BJ) relaxations and vibrations, and single points in four functionals, in PySCF (12 atoms): 344 s on 8 vCPUs (AMD EPYC).", "search for a reaction's path, with the learned potential OrbMol-v2, 2 runs (12 atoms): 196 to 625 s each on 16 vCPUs (AMD EPYC).", "ωB97X-D3(BJ) saddle search and vibrations, and single points in four functionals, in PySCF (12 atoms): 965 s on 8 vCPUs (AMD EPYC).", "CCSD(T) in a triple-zeta basis, and MP2 in that and a quadruple-zeta one, in PySCF, 2 runs (12 atoms): 971 to 1,201 s each on 16 vCPUs (AMD EPYC).", "CCSD(T) in a triple-zeta basis, and MP2 in that and a quadruple-zeta one, in PySCF (9 atoms): 268 s on 8 vCPUs (Intel Xeon).", "CCSD(T) in a triple-zeta basis, and MP2 in that and a quadruple-zeta one, in PySCF (3 atoms): 43 s on 4 vCPUs (AMD EPYC)."]}